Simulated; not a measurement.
{"series": "Thermal ALD from IrF6 and NH3", "what_changes": "the film or its face", "about": "These values are gathered from the members' own records, and the series may have further members that aren't given here. A pair of members is compared in the methods that have both. The methods disagree on it if two put it in opposite orders, each by more than any stated margin, and it's otherwise too close to tell if one is within that margin. Signs are counted likewise. A percentage is null where the mean size is within the margin. Agreement between methods doesn't show that they're right.", "quantities": [{"quantity": "the lowest temperature at which the film grows, limited or not, in K", "methods_and_checks": ["Our own mean-field simulations of thermal ALD on one face of the film, every 25 °C from 50 to 650 °C, with rate constants from plane-wave DFT: rev-vdW-DF2's structures and vibrations, and each functional's single points. Doses are 10 Pa of the precursor for 2 s and 100 Pa of each co-reactant for 10 s. optB88-vdW is close kin to rev-vdW-DF2, and RPBE has no dispersion, which can give a molecule a false barrier to landing. The model has only the film's own surface and buries free carbon only where a quantity says so, so it can miss the decomposition that ends a real window. It assumes that by-products never return, so that an uphill cycle can run, that a dose of Si or B limits itself, and that just one layer of a compound film can react in a cycle, and mixes freely. It also assumes that H and a co-reactant's own species don't crowd the precursor's, though in DFT's layers they do. Many windows rest on that, so a note gives rev-vdW-DF2's value with shared crowding where it differs. Each cycle has its own list of steps, whose choice can change a carbon-bearing precursor's growth hundreds of times, and decide whether there is any. A full layer can jam, since a step's products need their whole size in it, which can give a false lack of growth. Growth can be very sensitive to those sizes: making one residue 7% smaller cut one cycle's a hundredfold, and giving fragments that differ only in H their own sizes, in place of one, moved some onsets by over 200 K, in several functionals alike. Growth counts as the film's where it's near its composition, the precursor doesn't go on depositing with its residues, and no one foreign solid stays favoured, with over one atom a nm² of its foreign elements on the face, through all the doses (in unlimited growth, the precursor's) of the last cycle, or of most of the last ones where they swing. One usually is after some dose, so a real film may be impure. Growth doesn't count as self-limited where a longer dose of the precursor, or of a co-reactant with Al or Zn, was found to raise the deposit steeply, to several layers. All four functionals put every checked deposition from a halide, a carbonyl or RuO4 too far uphill, by about half of its enthalpy's mean size, so a lack of growth, or etching, may be false even where they agree. This model missed our pass mark against published processes (70% of each outcome right, and temperatures within 50 K, better than guessing their median and 75% in order). So did an earlier version, whose cases guided its changes. It ran at its own doses, on flat faces, and is fitted to no case, but wasn't built blind to any. Growth counted, self-limited or not, at any temperature that the paper tried, unless one foreign solid stayed favoured. The figures are rev-vdW-DF2's. Its new cases are too few for a pass. Of 6 processes that grew the metal, it grew it in 3, but all of those are just old cases with one more dose. In 6 that grew an oxide or a nitride, it grew no metal, but nothing else either. For 7 precursors, its temperatures of decomposition were a mean 219 K from the published ones (42% of the absolute temperature; +162 K with its sign), or 120 K (23%; +40 K) if their carbon can become graphite, against 85 K for guessing their median. Many of the published ones are only upper bounds, and one is disputed. On the old cases, which are no test of the changes, it grew the metal in 19 of the 24 that did (RPBE in 4, and rev-vdW-DF2 in 2 if every adsorbate crowds every other), and wrongly in 3 of the 11 that didn't. It was off by 78 K (16%; +58 K) in 18 lowest reported temperatures of growth, against 47 K for guessing, and by 267 K (50%; +255 K) in 8 of decomposition, or 126 K (24%; +37 K) with graphite, against 86 K. Temperatures outside 50 to 650 °C count as those ends, and without graphite 9 of the 15 precursors didn't decompose below 650 °C. Most of the processes that grew the metal burn the ligands of Ru, Rh or Ir, and none confirms the model's growth from a chloride, or of a silicide or an aluminide. The model also missed our pass mark on published processes for Co, Cu, Ni, Pt, W and four nitrides, with no silicide or aluminide among them. They were listed beforehand, but the model was then changed after runs on closely related cycles, and a few weren't calculated. In rev-vdW-DF2 it grew the metal in 13 of 15 that did (7 if every adsorbate crowds every other, and 4 in RPBE), though two of those were only a Cu precursor's own decomposition. The count stayed at 13 until more of nitrogen's steps were added, which made it 14, but that came after these results had been seen, so the gain is no test. It grew the metal in just 2 of 12 more that had been set aside as poorer tests. It grew a conducting nitride in 2 of 10 that did, and only from 450 °C. Of 28 that gave an oxide, another nitride or nothing, it wrongly grew the conductor in 11 (4 with that crowding), and nothing in 14. With O₂ or O₃ as the only co-reactant, all 12 processes of Co, Cu, Ni and W really gave oxides, but it gave the metal in 7. It was off by a mean 122 K (23% of the absolute temperature; +89 K with its sign) in 11 lowest reported temperatures of growth, most of all on the nitrides, against 79 K for guessing their median. In 11 temperatures of decomposition, many only bounds and none on Cu or Ni, it was off by 264 K (51%; +264 K), or 135 K (26%; +84 K) with graphite, against 66 K. Those figures count as 650 °C the 2 that didn't grow below that, and the 7 that didn't decompose (1 with graphite)."], "members": [{"member": "Ir(100)", "note": "None up to 923 K in rev-vdW-DF2, r²SCAN+rVV10, optB88-vdW and RPBE. IrF4 leaves as fast as its vapour pressure in the model allows at 50 °C in r²SCAN+rVV10; 50 °C in optB88-vdW. That rate is an upper bound, and the pressure can be several powers of ten off, so any etching, onset or end of growth there is unsure. Whether the film grows up to 400 °C in rev-vdW-DF2 is reversed if a metal atom can join or leave the film with one halogen, as at a kink."}, {"member": "Ir(111)", "note": "None up to 923 K in RPBE. With shared crowding, 823 K. Up to 400 °C the film is etched as IrF4 in only some functionals (300 to 400 °C in RPBE), so that may be their error. Whether the film grows up to 400 °C in rev-vdW-DF2 is reversed if a metal atom can join or leave the film with one halogen, as at a kink.", "rev-vdW-DF2": 773.0, "r²SCAN+rVV10": 823.0, "optB88-vdW": 748.0}, {"member": "Ir(211)", "note": "None up to 923 K in optB88-vdW and RPBE. With shared crowding, none. In the model all sites are alike, and each fragment and top has the best place that was found, so on this face every site can act as the step's edge, and the terraces have no paths of their own.", "rev-vdW-DF2": 448.0, "r²SCAN+rVV10": 573.0}], "agreement": {"margin": 25.0, "all methods": {"on_each_member's_sign": {"agree": 2, "disagree": 0}, "on_each_pair's_order": {"agree": 1, "disagree": 0}}, "r²SCAN+rVV10 against rev-vdW-DF2": {"on_each_member's_sign": {"agree": 2, "disagree": 0}, "on_each_pair's_order": {"agree": 1, "disagree": 0}, "mean_difference": 87.5, "mean_absolute_difference_as_percent_of_the_mean_size": 14.3, "mean_absolute_difference_in_changes_between_members_as_percent_of_their_mean_size": 23.1}}}, {"quantity": "the width of the film's window of self-limited growth up to 400 °C, in K (25 for each temperature in it)", "methods_and_checks": ["Our own mean-field simulations of thermal ALD on one face of the film, every 25 °C from 50 to 650 °C, with rate constants from plane-wave DFT: rev-vdW-DF2's structures and vibrations, and each functional's single points. Doses are 10 Pa of the precursor for 2 s and 100 Pa of each co-reactant for 10 s. optB88-vdW is close kin to rev-vdW-DF2, and RPBE has no dispersion, which can give a molecule a false barrier to landing. The model has only the film's own surface and buries free carbon only where a quantity says so, so it can miss the decomposition that ends a real window. It assumes that by-products never return, so that an uphill cycle can run, that a dose of Si or B limits itself, and that just one layer of a compound film can react in a cycle, and mixes freely. It also assumes that H and a co-reactant's own species don't crowd the precursor's, though in DFT's layers they do. Many windows rest on that, so a note gives rev-vdW-DF2's value with shared crowding where it differs. Each cycle has its own list of steps, whose choice can change a carbon-bearing precursor's growth hundreds of times, and decide whether there is any. A full layer can jam, since a step's products need their whole size in it, which can give a false lack of growth. Growth can be very sensitive to those sizes: making one residue 7% smaller cut one cycle's a hundredfold, and giving fragments that differ only in H their own sizes, in place of one, moved some onsets by over 200 K, in several functionals alike. Growth counts as the film's where it's near its composition, the precursor doesn't go on depositing with its residues, and no one foreign solid stays favoured, with over one atom a nm² of its foreign elements on the face, through all the doses (in unlimited growth, the precursor's) of the last cycle, or of most of the last ones where they swing. One usually is after some dose, so a real film may be impure. Growth doesn't count as self-limited where a longer dose of the precursor, or of a co-reactant with Al or Zn, was found to raise the deposit steeply, to several layers. All four functionals put every checked deposition from a halide, a carbonyl or RuO4 too far uphill, by about half of its enthalpy's mean size, so a lack of growth, or etching, may be false even where they agree. This model missed our pass mark against published processes (70% of each outcome right, and temperatures within 50 K, better than guessing their median and 75% in order). So did an earlier version, whose cases guided its changes. It ran at its own doses, on flat faces, and is fitted to no case, but wasn't built blind to any. Growth counted, self-limited or not, at any temperature that the paper tried, unless one foreign solid stayed favoured. The figures are rev-vdW-DF2's. Its new cases are too few for a pass. Of 6 processes that grew the metal, it grew it in 3, but all of those are just old cases with one more dose. In 6 that grew an oxide or a nitride, it grew no metal, but nothing else either. For 7 precursors, its temperatures of decomposition were a mean 219 K from the published ones (42% of the absolute temperature; +162 K with its sign), or 120 K (23%; +40 K) if their carbon can become graphite, against 85 K for guessing their median. Many of the published ones are only upper bounds, and one is disputed. On the old cases, which are no test of the changes, it grew the metal in 19 of the 24 that did (RPBE in 4, and rev-vdW-DF2 in 2 if every adsorbate crowds every other), and wrongly in 3 of the 11 that didn't. It was off by 78 K (16%; +58 K) in 18 lowest reported temperatures of growth, against 47 K for guessing, and by 267 K (50%; +255 K) in 8 of decomposition, or 126 K (24%; +37 K) with graphite, against 86 K. Temperatures outside 50 to 650 °C count as those ends, and without graphite 9 of the 15 precursors didn't decompose below 650 °C. Most of the processes that grew the metal burn the ligands of Ru, Rh or Ir, and none confirms the model's growth from a chloride, or of a silicide or an aluminide. The model also missed our pass mark on published processes for Co, Cu, Ni, Pt, W and four nitrides, with no silicide or aluminide among them. They were listed beforehand, but the model was then changed after runs on closely related cycles, and a few weren't calculated. In rev-vdW-DF2 it grew the metal in 13 of 15 that did (7 if every adsorbate crowds every other, and 4 in RPBE), though two of those were only a Cu precursor's own decomposition. The count stayed at 13 until more of nitrogen's steps were added, which made it 14, but that came after these results had been seen, so the gain is no test. It grew the metal in just 2 of 12 more that had been set aside as poorer tests. It grew a conducting nitride in 2 of 10 that did, and only from 450 °C. Of 28 that gave an oxide, another nitride or nothing, it wrongly grew the conductor in 11 (4 with that crowding), and nothing in 14. With O₂ or O₃ as the only co-reactant, all 12 processes of Co, Cu, Ni and W really gave oxides, but it gave the metal in 7. It was off by a mean 122 K (23% of the absolute temperature; +89 K with its sign) in 11 lowest reported temperatures of growth, most of all on the nitrides, against 79 K for guessing their median. In 11 temperatures of decomposition, many only bounds and none on Cu or Ni, it was off by 264 K (51%; +264 K), or 135 K (26%; +84 K) with graphite, against 66 K. Those figures count as 650 °C the 2 that didn't grow below that, and the 7 that didn't decompose (1 with graphite)."], "members": [{"member": "Ir(100)", "note": "IrF4 leaves as fast as its vapour pressure in the model allows at 50 °C in r²SCAN+rVV10; 50 °C in optB88-vdW. That rate is an upper bound, and the pressure can be several powers of ten off, so any etching, onset or end of growth there is unsure. Whether the film grows up to 400 °C in rev-vdW-DF2 is reversed if a metal atom can join or leave the film with one halogen, as at a kink.", "rev-vdW-DF2": 0.0, "r²SCAN+rVV10": 0.0, "optB88-vdW": 0.0, "RPBE": 0.0}, {"member": "Ir(111)", "note": "Up to 400 °C the film is etched as IrF4 in only some functionals (300 to 400 °C in RPBE), so that may be their error. Whether the film grows up to 400 °C in rev-vdW-DF2 is reversed if a metal atom can join or leave the film with one halogen, as at a kink.", "rev-vdW-DF2": 0.0, "r²SCAN+rVV10": 0.0, "optB88-vdW": 0.0, "RPBE": 0.0}, {"member": "Ir(211)", "note": "With shared crowding, 0 K. In the model all sites are alike, and each fragment and top has the best place that was found, so on this face every site can act as the step's edge, and the terraces have no paths of their own.", "rev-vdW-DF2": 25.0, "r²SCAN+rVV10": 25.0, "optB88-vdW": 0.0, "RPBE": 0.0}], "agreement": {"margin": 25.0, "all methods but RPBE": {"on_each_member's_sign": {"agree": 0, "disagree": 0, "too_close_to_tell": 3}, "on_each_pair's_order": {"agree": 0, "disagree": 0, "too_close_to_tell": 3}}, "all methods": {"on_each_member's_sign": {"agree": 0, "disagree": 0, "too_close_to_tell": 3}, "on_each_pair's_order": {"agree": 0, "disagree": 0, "too_close_to_tell": 3}}, "r²SCAN+rVV10 against rev-vdW-DF2": {"on_each_member's_sign": {"agree": 0, "disagree": 0, "too_close_to_tell": 3}, "on_each_pair's_order": {"agree": 0, "disagree": 0, "too_close_to_tell": 3}, "mean_difference": 0.0, "mean_absolute_difference_as_percent_of_the_mean_size": null, "mean_absolute_difference_in_changes_between_members_as_percent_of_their_mean_size": null}, "optB88-vdW against rev-vdW-DF2": {"on_each_member's_sign": {"agree": 0, "disagree": 0, "too_close_to_tell": 3}, "on_each_pair's_order": {"agree": 0, "disagree": 0, "too_close_to_tell": 3}, "mean_difference": -8.33, "mean_absolute_difference_as_percent_of_the_mean_size": null, "mean_absolute_difference_in_changes_between_members_as_percent_of_their_mean_size": null}, "RPBE against rev-vdW-DF2": {"on_each_member's_sign": {"agree": 0, "disagree": 0, "too_close_to_tell": 3}, "on_each_pair's_order": {"agree": 0, "disagree": 0, "too_close_to_tell": 3}, "mean_difference": -8.33, "mean_absolute_difference_as_percent_of_the_mean_size": null, "mean_absolute_difference_in_changes_between_members_as_percent_of_their_mean_size": null}}}]}